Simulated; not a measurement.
{"property": "binding of a point defect to a dislocation", "host": "Rh", "host_structure": "fcc", "dislocation": "1/2⟨110⟩ 60° dislocation", "burgers_vector": "1/2⟨110⟩, 2.67 Å long", "line": "⟨110⟩", "glide_plane": "{111}", "defect": "interstitial H", "series": ["Interstitials at the 1/2⟨110⟩ 60° dislocation in Rh, by defect", "Interstitial H at the dislocations of Rh, by dislocation", "Interstitial H at the 1/2⟨110⟩ 60° dislocation in fcc elements, by host"], "definition": "The defect's energy in the perfect crystal less that at its best place found at the core, each over the same cell without it, so that a positive value means attraction. The defect is defined by the atoms added and removed, and may take any shape.", "cell": "A periodic cell of 630 atoms, 8.0 Å long along the line, has two straight dislocations of opposite sign. Each lies 24 Å from the nearest other, and the cell was strained to cancel its mean normal stresses across the line, which leaves shear stresses of up to 1.8 GPa. Like dislocations repeat every 41 Å on a glide plane, which makes a split or spread core narrower than a lone one. One dislocation takes the defect.", "method": "Plane-wave PAW DFT in our DFT code, at 0 K, with no vibrations or spin–orbit coupling. Every run has a cutoff of 330 eV (the middle of its fade, and below the program's default for many elements), with our DFT code's larger frozen core for Rh, and Gaussian smearing of 0.25 eV. PBEsol relaxed the structures, at its own lattice. The values in r²SCAN and RPBE are single points on those, scaled to each one's own volume. Each supercell's energy follows our DFT code's search for lower electronic states, magnetic ones included. The reference is a perfect supercell of 243 atoms with the same length along the line. Forces are under 0.02 eV/Å, with the atoms over 11 Å across the line from the defect held, on a 1×1×2 k-mesh that is shifted by a quarter step. Half-shifted meshes of 2×3×8 and 3×3×8 in the two cells, run from the same moments with no new search, change PBEsol's binding by +0.02 eV, which is added to each method's value. They also decide between places within 0.08 eV.", "search": "At the core the learned potential PET-MAD made 72 relaxations, from unlike hollows and other places and from random leaps. DFT relaxed 4 structures: the lowest of those. The perfect crystal was searched likewise, with 2 in DFT.", "known_errors": "This kind of calculation narrowly missed its check against measurements. r²SCAN gave 9 of 13 bindings within a factor of 1.5 (median error 18%), while H in Al, N in Fe, O in Ta and Ag in Al were 36 to 70% too weak. Differences between like cases had 13 of 16 signs right, but a median error of 53%, where 50% was allowed. That covers only the hosts Al, Fe, Ni, Cu, Ag, Ta and W. In a test with embedded-atom potentials, this cell bound a vacancy 15% more strongly in Al and 26% more strongly in Cu than a cell over twice as wide. In 5 DFT repeats, a line at least half as long again changed the binding by 0.015 eV (3%) on average. In 11 random cases, a search twice as wide and from another seed changed none by over 0.03 eV (3%). On nine bindings in Al, Cu, Mo and W, eight of them in smaller cells, r²SCAN in VASP differed by 0.012 eV (2%) on average, and by at most 0.035 eV (9%). On 27 in Al, Nb and Ta it differed by 0.029 eV (4%) on average, and most for Fe, whose moments differed too: by 0.12 eV (14%) in Ta, and by 0.23 eV in Nb, where our DFT code found no binding. In 58 tests of r²SCAN, PBEsol and RPBE on small cells, these settings gave forces within 0.5% of those at 600 eV with the default cores.", "binding_energy_eV": {"PBEsol": 0.24, "r²SCAN": 0.24, "RPBE": 0.21}, "agreement": "All find attraction. They span 0.03 eV, or 13% of their mean size.", "by_place": {"about": "PBEsol's binding at each unlike place that it relaxed, on the relaxations' mesh, plus the finer meshes' change of the best place's binding. So the other rows can be 0.1 eV off.", "columns": ["x from the core's middle (Å)", "y", "the clean site's volume (% over the crystal's)", "nearest atoms", "binding (eV)"], "rows": [[-4.2, 2.2, 5.6, "6 Rh at 1.88–2.24 Å", 0.24], [-6.7, 2.4, 4.0, "6 Rh at 1.88–2.17 Å", 0.18], [-4.2, 0.8, 2.4, "4 Rh at 1.80–1.94 Å", 0.15], [-3.7, 1.6, 5.1, "4 Rh at 1.78–1.85 Å", 0.15]]}, "structures_in_PBEsol": {"about": "Of the main states. Atoms are given in Å from the guest, with z along the line, and at the core y normal to {111}. The crystal's nearest neighbours are 2.67 Å apart. An interstitial's clean site is the six nearest atoms of the clean cell. A Löwdin charge depends on its basis, and suits only a comparison of the two places.", "clean_core": {"atoms_unlike_the_crystal's_by_common_neighbour_analysis_in_2.67_ang_of_line": {"hcp": 7, "other": 3}}, "at_the_core": {"ang_from_the_core's_middle": 4.8, "side": "away from the extra half-plane (stretched)", "clean_site's_Voronoi_volume_percent_over_the_crystal's": 5.6, "nearest_atoms": "6 Rh at 1.88–2.24 Å", "host_atoms_that_moved_over_0.3_bonds": 0, "Lowdin_charge_e": -0.12, "moment_added_to_the_cell_muB": 0.0, "atoms": ["H 0.00 0.00 0.00", "Rh -1.04 -0.84 1.33", "Rh 1.66 -0.90 -0.03", "Rh -1.03 -0.85 -1.39", "Rh 0.71 1.29 -1.28", "Rh 0.70 1.29 1.43", "Rh -1.76 1.38 0.05", "Rh -0.83 -3.10 -0.10", "Rh 1.59 -0.88 2.66", "Rh 1.59 -0.88 -2.71", "Rh 3.17 1.27 0.11", "Rh -1.75 1.37 -2.63", "Rh -0.08 3.48 0.13", "Rh -1.75 1.37 2.73", "Rh -3.47 -0.71 -0.03", "Rh 1.35 -3.14 1.23", "Rh 1.35 -3.14 -1.45"]}, "in_the_perfect_crystal": {"nearest_atoms": "6 Rh at 1.93 Å", "host_atoms_that_moved_over_0.3_bonds": 0, "Lowdin_charge_e": -0.11, "moment_added_to_the_cell_muB": 0.0, "atoms": ["H 0.00 0.00 0.00", "Rh -1.57 1.11 0.00", "Rh -0.79 -1.12 -1.36", "Rh -0.79 -1.12 1.36", "Rh 0.79 1.11 -1.36", "Rh 0.79 1.12 1.36", "Rh 1.58 -1.11 0.00", "Rh -1.55 1.10 -2.68", "Rh 1.55 -1.10 -2.68", "Rh -1.55 1.10 2.68", "Rh -3.10 -1.10 0.00", "Rh 1.55 -1.10 2.68", "Rh 0.00 -3.29 0.00", "Rh 0.00 3.29 0.00", "Rh 3.10 1.10 0.00"]}}, "run_times": ["PBEsol relaxation of the host alone in the dipole's cell, with a search for lower electronic states, in our DFT code (630 atoms): 153 s on one H200.", "a search of a defect's sites and shapes, with the learned potential PET-MAD, 2 runs (243 to 630 atoms): 452 to 486 s each on 16 vCPUs (AMD EPYC).", "PBEsol relaxation of the defect in the dipole's cell, with a search for lower electronic states, in our DFT code, 3 runs (631 atoms): 141 to 143 s each on one H200.", "PBEsol relaxation of the defect in the dipole's cell, with a search for lower electronic states, in our DFT code (631 atoms): 152 s on one H100.", "PBEsol single point of the host alone in the dipole's cell, on a finer mesh, in our DFT code (630 atoms): 138 s on one H200.", "PBEsol single point of the defect in the dipole's cell, on a finer mesh, in our DFT code, 2 runs (631 atoms): 135 to 138 s each on one H200.", "r²SCAN single point of the defect in the dipole's cell, with a search for lower electronic states, in our DFT code (631 atoms): 239 s on one H200.", "r²SCAN single point of the host alone in the dipole's cell, with a search for lower electronic states, in our DFT code (630 atoms): 235 s on one H200.", "RPBE single point of the defect in the dipole's cell, with a search for lower electronic states, in our DFT code (631 atoms): 142 s on one H200.", "RPBE single point of the host alone in the dipole's cell, with a search for lower electronic states, in our DFT code (630 atoms): 135 s on one H200.", "PBEsol relaxation of the host alone in the perfect supercell, with a search for lower electronic states, in our DFT code (243 atoms): 627 s on 16 vCPUs (AMD EPYC).", "PBEsol relaxation of the defect in the perfect supercell, with a search for lower electronic states, in our DFT code, 2 runs (244 atoms): 528 to 529 s each on 16 vCPUs (AMD EPYC).", "PBEsol single point of the host alone in the perfect supercell, on a finer mesh, in our DFT code (243 atoms): 26 s on one H100.", "PBEsol single point of the defect in the perfect supercell, on a finer mesh, in our DFT code (244 atoms): 24 s on one H200.", "r²SCAN single point of the defect in the perfect supercell, with a search for lower electronic states, in our DFT code (244 atoms): 776 s on 16 vCPUs (AMD EPYC).", "r²SCAN single point of the host alone in the perfect supercell, with a search for lower electronic states, in our DFT code (243 atoms): 1,103 s on 16 vCPUs (AMD EPYC).", "RPBE single point of the defect in the perfect supercell, with a search for lower electronic states, in our DFT code (244 atoms): 546 s on 16 vCPUs (AMD EPYC).", "RPBE single point of the host alone in the perfect supercell, with a search for lower electronic states, in our DFT code (243 atoms): 514 s on 16 vCPUs (AMD EPYC)."]}